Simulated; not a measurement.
{"property": "how strain changes a point defect's energies", "host": "SiGe ordered as zinc blende", "formula": "SiGe", "defect": "Hf on a site of Si", "symbol": "Hf_Si", "method": "Plane-wave PAW DFT, in a supercell of 256 sites with one k-point away from Γ, Gaussian smearing of 0.01 eV and no symmetry, at 0 K and without vibrations, dispersion or spin–orbit coupling. Each charge starts from its own lowest site, structure and spin, which a search of many sites, rebonded shapes and random moves had found in r²SCAN and HSE06, without strain. Other low shapes or spins were tried again here, and any that came lower was taken. HSE06 relaxed the atoms to 0.005 eV/Å without strain, and to 0.01 at each strain of the series. DD-r²SCAN and r²SCAN each moved the atoms again, without strain. Each method has its own lattice and elastic constants, and its cutoff's middle is 390 eV in HSE06, 450 eV in DD-r²SCAN and 450 eV in r²SCAN. DD-r²SCAN is a dielectric-dependent global hybrid on r²SCAN, whose 7.7% of exact exchange is the inverse of r²SCAN's optical permittivity. G₀W₀ gives only the slope of the host's gap, on r²SCAN's orbitals and lattice and among 6×6×6 k-points. Each relaxed cell was searched for lower electronic states. A strained one starts from the unstrained structure and magnetic order, so another form may come lower under strain. Dipoles come from the stress less the perfect supercell's, averaged over the defect's own symmetry.", "known_error": "Against measurements, and as a share of their mean size, HSE06 missed the volumes of 12 dopants in Si, Ge, GaAs and diamond by 20% on average, the pressure shifts of 16 levels in Si, Ge, GaAs and InP by 19%, and the traceless dipoles of 6 defects in Si and diamond by 26%, with every clear sign right. Most of those levels' shifts are largely the band's own. No other host was checked, and so no oxide or nitride.", "definitions": "Strain and stress are positive in tension. The conventional cell's a lies along x and its b in the plane of x and y, and tensors are listed as xx, yy, zz, yz, xz and xy. The elastic dipole is minus the formation energy's slope in the strain, with the atoms' chemical potentials fixed. The relaxation volume is that energy's slope in the pressure, where 1 Å³ is 6.24 meV/GPa. It's the crystal's change of volume at a fixed number of sites. An atom's listed neighbours are only its nearest, and may leave out bonds that are over about a tenth longer. Under biaxial strain the crystal is a film on the named plane with a free face, and under uniaxial stress a bar along the named direction with free sides, both by linear elasticity.", "notes": [], "host_crystal": {"space_group": "F-43m", "a_b_c_Å": {"HSE06": [5.551, 5.551, 5.551], "DD-r²SCAN": [5.539, 5.539, 5.539], "r²SCAN": [5.547, 5.547, 5.547]}, "volume_per_atom_Å3": {"HSE06": 21.38, "DD-r²SCAN": 21.24, "r²SCAN": 21.33}, "bulk_modulus_GPa": {"HSE06": 85, "DD-r²SCAN": 87, "r²SCAN": 84}, "elastic_constants_in_HSE06_GPa": {"C11": 150, "C12": 53, "C44": 76}, "band_gap_eV": {"HSE06": 1.1, "DD-r²SCAN": 1.08, "r²SCAN": 0.77}, "gap_under_pressure_meV_per_GPa": {"HSE06": -17.6, "DD-r²SCAN": -16.5, "r²SCAN": -17.5, "G₀W₀": -11.4}}, "states": [{"charge": 0, "net_spin_μB": 0, "structure_in_HSE06": {"point_group_within_0.04_Å": "-43m", "in_words": "One Hf has 4 Ge at 2.61 Å, and lies on a site of Si, which in the perfect crystal has 4 neighbours at a mean 2.40 Å.", "nearest_atoms_Å": ["Hf 0.00 0.00 0.00", "Ge -1.50 1.51 -1.50", "Ge -1.50 -1.50 1.51", "Ge 1.51 1.50 1.51", "Ge 1.51 -1.50 -1.50"]}, "Bader_charges_and_volumes_in_HSE06": "Hf +1.62 e and 18.5 Å³; the perfect host's Ge -0.29 e and 23.2 Å³; the perfect host's Si +0.29 e and 19.6 Å³", "elastic_dipole_eV": {"HSE06": [8.3, 8.3, 8.3, 0.0, 0.0, 0.0], "DD-r²SCAN": [8.2, 8.2, 8.2, 0.0, 0.0, 0.0], "r²SCAN": [8.0, 8.0, 8.0, 0.0, 0.0, 0.0]}, "relaxation_volume_Å3": {"HSE06": 15.7, "DD-r²SCAN": 15.2, "r²SCAN": 15.1}, "slopes_of_the_formation_energy": {"meV_per_%_of_biaxial_strain": {"(0 0 1)": {"HSE06": -108, "DD-r²SCAN": -107, "r²SCAN": -103}}, "meV_per_%_of_strain_under_uniaxial_stress": {"[1 1 0]": {"HSE06": -52, "DD-r²SCAN": -52, "r²SCAN": -50}}}}], "agreement_of_the_methods": "Each of the defect's volumes and slopes has 3 methods. Of the 3 that aren't close to zero, they agree on every sign, and their range is a median 4% of the largest size.", "series_in_HSE06": {"hydrostatic_pressure": {"volume_change_%": [-1.5, 0.0, 1.5], "pressure_GPa": [1.32, 0.0, -1.23], "band_gap_eV": [1.074, 1.096, 1.118], "charge_0": {"change_in_formation_energy_meV": [127, 0, -123], "mean_distance_from_Hf_to_its_4_nearest_Ge_Å": [2.598, 2.608, 2.618]}}, "biaxial_strain_on_(0 0 1)": {"strain_%": [-2.0, -1.0, 0.0, 1.0, 2.0], "stress_GPa": [-3.53, -1.71, 0.0, 1.6, 3.09], "volume_change_per_unit_strain": 1.29, "band_gap_eV": [0.855, 0.977, 1.096, 0.923, 0.755], "charge_0": {"change_in_formation_energy_meV": [190, 102, 0, -112, -232], "mean_distance_from_Hf_to_its_4_nearest_Ge_Å": [2.592, 2.6, 2.608, 2.616, 2.625]}}, "uniaxial_stress_along_[1 1 0]": {"strain_%": [-1.0, 0.0, 1.0], "stress_GPa": [-1.62, 0.0, 1.55], "volume_change_per_unit_strain": 0.62, "band_gap_eV": [0.991, 1.096, 1.006], "charge_0": {"change_in_formation_energy_meV": [46, 0, -57], "mean_distance_from_Hf_to_its_4_nearest_Ge_Å": [2.604, 2.608, 2.612]}}}, "run_times": ["r²SCAN relaxation and search for lower states of the perfect supercell, in the DFT code (256 atoms): 131 s on 32 vCPUs (AMD EPYC).", "r²SCAN relaxation, in the DFT code, 2 runs (256 atoms): 131 to 142 s each on 16 vCPUs (AMD EPYC).", "HSE06 relaxation and search for lower states of the perfect supercell, in the DFT code (256 atoms): 55 s on one H200.", "HSE06 relaxation and search for lower states, in the DFT code (256 atoms): 61 s on one H200.", "HSE06 relaxations and searches for lower states under strain of the perfect supercell, in the DFT code, 3 runs (256 atoms): 92 to 180 s each on one H200.", "HSE06 relaxations and searches for lower states under strain, in the DFT code (256 atoms): 446 s on one H200.", "DD-r²SCAN relaxation and search for lower states of the perfect supercell, in the DFT code (256 atoms): 74 s on one H200.", "DD-r²SCAN relaxation and search for lower states, in the DFT code (256 atoms): 82 s on one H200.", "r²SCAN relaxation and search for lower states, in the DFT code (256 atoms): 290 s on 32 vCPUs (Intel Xeon)."]}